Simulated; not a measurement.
{"series": "Selective deposition: each precursor on a layer of AcOH [acetic acid] on bare Co(0001)", "what_changes": "the precursor", "about": "These values are gathered from the members' own records, and the series may have further members that aren't given here. A pair of members is compared in the methods that have both. The methods disagree on it if two put it in opposite orders, each by more than any stated margin, and it's otherwise too close to tell if one is within that margin. Signs are counted likewise. A percentage is null where the mean size is within the margin. Agreement between methods doesn't show that they're right.", "quantities": [{"quantity": "the whole precursor's adsorption energy on the full layer, in eV", "methods_and_checks": ["Plane-wave PAW DFT on slabs in the DFT code. Learned potentials proposed the structures, r²SCAN+rVV10 converged them, and any other method is a single point on those. Energies have no zero-point terms. Each member has the fastest of its searched reactions, by transition-state theory at 250 °C and 10 Pa, so the sort can change along the series. A product can fall back until its by-product leaves, or until a further step uses it up, which is assumed to take a second. An H atom that splits off an arriving molecule on a metal is assumed not to return. The layer is one packing in a small periodic cell, on an ideal slab, and a missing molecule repeats in every cell. A real layer has a range of gaps, and boundaries and dirt, and can spread aside to make room. A co-reactant can also change it, as by hydrolysing a silane's remaining ligands. So these numbers don't say whether a real film grows. No barrier in a layer has been checked against a measurement. Forty cases on layers were searched again, from another seed and with twice the effort. In r²SCAN+rVV10, 76 bound states moved by 0.06 eV on average (5% of the binding), and three were lower by 0.2 to 0.9 eV. 126 reactions' tops moved by 0.15 eV (13% of their mean distance from the gas's level): 12 were lower by 0.2 to 1.3 eV, and 14 higher by 0.2 to 1.0. So the fastest rate at 250 °C moved over a hundredfold on 17 of 75 faces. Both searches share their potentials and their rules for sites, and can miss the same path. These are calculated steps on ideal slabs, and no forecast of whether or where a film grows, even where the methods agree. A rule that we built on such steps called 22 of 50 published cases of selective deposition rightly (44%), where always saying “no selectivity” gets 25."], "members": [{"member": "CoCp(CO)₂ [dicarbonyl(cyclopentadienyl)cobalt]", "r²SCAN+rVV10": -0.38, "rev-vdW-DF2": -0.45, "optB88-vdW": -0.62}, {"member": "CoCp₂ [bis(cyclopentadienyl)cobalt]", "r²SCAN+rVV10": -0.35, "rev-vdW-DF2": -0.28, "optB88-vdW": -0.43}, {"member": "Hf(NMe₂)₄ [tetrakis(dimethylamido)hafnium]", "r²SCAN+rVV10": -0.47, "rev-vdW-DF2": -0.56, "optB88-vdW": -0.82}, {"member": "HfCl₄ [hafnium tetrachloride]", "r²SCAN+rVV10": -0.36, "rev-vdW-DF2": -0.29, "optB88-vdW": -0.45}, {"member": "MoCl₅ [molybdenum pentachloride]", "note": "It's held by a transfer of charge, with no bond, and so this depends on its coverage.", "r²SCAN+rVV10": -1.79, "rev-vdW-DF2": -1.33, "optB88-vdW": -1.52}, {"member": "MoO₂Cl₂ [dichlorodioxomolybdenum]", "note": "It's held by a transfer of charge, with no bond, and so this depends on its coverage.", "r²SCAN+rVV10": -0.78, "rev-vdW-DF2": -0.6, "optB88-vdW": -0.74}, {"member": "Ru(EtCp)₂ [bis(ethylcyclopentadienyl)ruthenium]", "r²SCAN+rVV10": -0.5, "rev-vdW-DF2": -0.57, "optB88-vdW": -0.79}, {"member": "Ru(tmm)(CO)₃ [tricarbonyl(trimethylenemethane)ruthenium]", "r²SCAN+rVV10": -0.33, "rev-vdW-DF2": -0.42, "optB88-vdW": -0.58}], "agreement": {"margin": 0.1, "all methods": {"on_each_member's_sign": {"agree": 8, "disagree": 0}, "on_each_pair's_order": {"agree": 18, "disagree": 0, "too_close_to_tell": 10}}, "rev-vdW-DF2 against r²SCAN+rVV10": {"on_each_member's_sign": {"agree": 8, "disagree": 0}, "on_each_pair's_order": {"agree": 18, "disagree": 0, "too_close_to_tell": 10}, "mean_difference": 0.0575, "mean_absolute_difference_as_percent_of_the_mean_size": 22.2, "mean_absolute_difference_in_changes_between_members_as_percent_of_their_mean_size": 44.7}, "optB88-vdW against r²SCAN+rVV10": {"on_each_member's_sign": {"agree": 8, "disagree": 0}, "on_each_pair's_order": {"agree": 18, "disagree": 0, "too_close_to_tell": 10}, "mean_difference": -0.124, "mean_absolute_difference_as_percent_of_the_mean_size": 32.5, "mean_absolute_difference_in_changes_between_members_as_percent_of_their_mean_size": 51.6}}}, {"quantity": "the energy of the fastest reaction's top on the full layer, from the reactants, in eV", "methods_and_checks": ["Plane-wave PAW DFT on slabs in the DFT code. Learned potentials proposed the structures, r²SCAN+rVV10 converged them, and any other method is a single point on those. Energies have no zero-point terms. Each member has the fastest of its searched reactions, by transition-state theory at 250 °C and 10 Pa, so the sort can change along the series. A product can fall back until its by-product leaves, or until a further step uses it up, which is assumed to take a second. An H atom that splits off an arriving molecule on a metal is assumed not to return. The layer is one packing in a small periodic cell, on an ideal slab, and a missing molecule repeats in every cell. A real layer has a range of gaps, and boundaries and dirt, and can spread aside to make room. A co-reactant can also change it, as by hydrolysing a silane's remaining ligands. So these numbers don't say whether a real film grows. No barrier in a layer has been checked against a measurement. Forty cases on layers were searched again, from another seed and with twice the effort. In r²SCAN+rVV10, 76 bound states moved by 0.06 eV on average (5% of the binding), and three were lower by 0.2 to 0.9 eV. 126 reactions' tops moved by 0.15 eV (13% of their mean distance from the gas's level): 12 were lower by 0.2 to 1.3 eV, and 14 higher by 0.2 to 1.0. So the fastest rate at 250 °C moved over a hundredfold on 17 of 75 faces. Both searches share their potentials and their rules for sites, and can miss the same path. These are calculated steps on ideal slabs, and no forecast of whether or where a film grows, even where the methods agree. A rule that we built on such steps called 22 of 50 published cases of selective deposition rightly (44%), where always saying “no selectivity” gets 25."], "members": [{"member": "CoCp(CO)₂ [dicarbonyl(cyclopentadienyl)cobalt]", "note": "[C₂H₃O₂]* + CoCp(CO)₂ → [C₂H₃O₂]Co(C₅H₅)(CO)* + CO, where the inhibitor's group is in square brackets. It rises to its products."}, {"member": "CoCp₂ [bis(cyclopentadienyl)cobalt]", "note": "CoCp₂ → C₁₀H₉Co* + H*, by C–H scission. Somewhere on its path inhibitors have moved across the face, with no barrier calculated for that.", "r²SCAN+rVV10": 2.34, "rev-vdW-DF2": 2.33, "optB88-vdW": 2.21}, {"member": "Hf(NMe₂)₄ [tetrakis(dimethylamido)hafnium]", "note": "Hf(NMe₂)₄ → C₈H₂₃HfN₄* + H*, by C–H scission. Its product has a HfC₈H₂₃N₄ with no bond to the face or the layer. Whether that would stay wasn't calculated. Somewhere on its path inhibitors have moved across the face, with no barrier calculated for that.", "r²SCAN+rVV10": 1.38, "rev-vdW-DF2": 1.4, "optB88-vdW": 1.07}, {"member": "HfCl₄ [hafnium tetrachloride]", "note": "[C₂H₃O₂]* + HfCl₄ → Cl* + [C₂H₃O₂]HfCl₃*, where the inhibitor's group is in square brackets. Its top is a constrained structure, and no saddle.", "r²SCAN+rVV10": -0.16, "rev-vdW-DF2": -0.49, "optB88-vdW": -0.71}, {"member": "MoCl₅ [molybdenum pentachloride]", "note": "MoCl₅ → MoCl₄* + Cl*. Its top is a constrained structure, and no saddle. Its product has a MoCl₄ with no bond to the face or the layer. Whether that would stay wasn't calculated. Somewhere on its path inhibitors have moved across the face, with no barrier calculated for that.", "r²SCAN+rVV10": -0.42, "rev-vdW-DF2": 0.52, "optB88-vdW": 0.26}, {"member": "MoO₂Cl₂ [dichlorodioxomolybdenum]", "note": "[C₂H₃O₂]* + MoO₂Cl₂ → Cl* + [C₂H₃O₂]MoO₂Cl*, where the inhibitor's group is in square brackets. It rises to its products."}, {"member": "Ru(EtCp)₂ [bis(ethylcyclopentadienyl)ruthenium]", "note": "Ru(EtCp)₂ → C₁₄H₁₇Ru* + H*, by C–H scission. Somewhere on its path inhibitors have moved across the face, with no barrier calculated for that.", "r²SCAN+rVV10": 1.48, "rev-vdW-DF2": 1.51, "optB88-vdW": 1.29}, {"member": "Ru(tmm)(CO)₃ [tricarbonyl(trimethylenemethane)ruthenium]", "note": "[C₂H₃O₂]* + Ru(tmm)(CO)₃ → [C₂H₃O₂]Ru(tmm)(CO)₂* + CO, where the inhibitor's group is in square brackets. Its top is a constrained structure, and no saddle.", "r²SCAN+rVV10": 1.7, "rev-vdW-DF2": 1.77, "optB88-vdW": 1.48}], "agreement": {"margin": 0.1, "all methods": {"on_each_member's_sign": {"agree": 5, "disagree": 1}, "on_each_pair's_order": {"agree": 13, "disagree": 1, "too_close_to_tell": 1}}, "rev-vdW-DF2 against r²SCAN+rVV10": {"on_each_member's_sign": {"agree": 5, "disagree": 1}, "on_each_pair's_order": {"agree": 13, "disagree": 1, "too_close_to_tell": 1}, "mean_difference": 0.12, "mean_absolute_difference_as_percent_of_the_mean_size": 18.7, "mean_absolute_difference_in_changes_between_members_as_percent_of_their_mean_size": 33.9}, "optB88-vdW against r²SCAN+rVV10": {"on_each_member's_sign": {"agree": 5, "disagree": 1}, "on_each_pair's_order": {"agree": 13, "disagree": 1, "too_close_to_tell": 1}, "mean_difference": -0.12, "mean_absolute_difference_as_percent_of_the_mean_size": 27.8, "mean_absolute_difference_in_changes_between_members_as_percent_of_their_mean_size": 34.5}}}, {"quantity": "the whole precursor's adsorption energy on the layer with one molecule missing, in eV", "methods_and_checks": ["Plane-wave PAW DFT on slabs in the DFT code. Learned potentials proposed the structures, r²SCAN+rVV10 converged them, and any other method is a single point on those. Energies have no zero-point terms. Each member has the fastest of its searched reactions, by transition-state theory at 250 °C and 10 Pa, so the sort can change along the series. A product can fall back until its by-product leaves, or until a further step uses it up, which is assumed to take a second. An H atom that splits off an arriving molecule on a metal is assumed not to return. The layer is one packing in a small periodic cell, on an ideal slab, and a missing molecule repeats in every cell. A real layer has a range of gaps, and boundaries and dirt, and can spread aside to make room. A co-reactant can also change it, as by hydrolysing a silane's remaining ligands. So these numbers don't say whether a real film grows. No barrier in a layer has been checked against a measurement. Forty cases on layers were searched again, from another seed and with twice the effort. In r²SCAN+rVV10, 76 bound states moved by 0.06 eV on average (5% of the binding), and three were lower by 0.2 to 0.9 eV. 126 reactions' tops moved by 0.15 eV (13% of their mean distance from the gas's level): 12 were lower by 0.2 to 1.3 eV, and 14 higher by 0.2 to 1.0. So the fastest rate at 250 °C moved over a hundredfold on 17 of 75 faces. Both searches share their potentials and their rules for sites, and can miss the same path. These are calculated steps on ideal slabs, and no forecast of whether or where a film grows, even where the methods agree. A rule that we built on such steps called 22 of 50 published cases of selective deposition rightly (44%), where always saying “no selectivity” gets 25."], "members": [{"member": "CoCp(CO)₂ [dicarbonyl(cyclopentadienyl)cobalt]", "r²SCAN+rVV10": -0.49, "rev-vdW-DF2": -0.58, "optB88-vdW": -0.77}, {"member": "CoCp₂ [bis(cyclopentadienyl)cobalt]", "r²SCAN+rVV10": -0.52, "rev-vdW-DF2": -0.7, "optB88-vdW": -0.91}, {"member": "Hf(NMe₂)₄ [tetrakis(dimethylamido)hafnium]", "r²SCAN+rVV10": -0.61, "rev-vdW-DF2": -0.73, "optB88-vdW": -0.99}, {"member": "HfCl₄ [hafnium tetrachloride]", "r²SCAN+rVV10": -2.28, "rev-vdW-DF2": -2.18, "optB88-vdW": -2.4}, {"member": "MoCl₅ [molybdenum pentachloride]", "note": "It binds more strongly beyond a barrier to its entry. It's held by a transfer of charge, with no bond, and so this depends on its coverage.", "r²SCAN+rVV10": -1.91, "rev-vdW-DF2": -1.48, "optB88-vdW": -1.72}, {"member": "MoO₂Cl₂ [dichlorodioxomolybdenum]", "r²SCAN+rVV10": -1.68, "rev-vdW-DF2": -1.24, "optB88-vdW": -1.38}, {"member": "Ru(EtCp)₂ [bis(ethylcyclopentadienyl)ruthenium]", "r²SCAN+rVV10": -0.52, "rev-vdW-DF2": -0.6, "optB88-vdW": -0.82}, {"member": "Ru(tmm)(CO)₃ [tricarbonyl(trimethylenemethane)ruthenium]", "r²SCAN+rVV10": -0.5, "rev-vdW-DF2": -0.6, "optB88-vdW": -0.86}], "agreement": {"margin": 0.1, "all methods": {"on_each_member's_sign": {"agree": 8, "disagree": 0}, "on_each_pair's_order": {"agree": 20, "disagree": 0, "too_close_to_tell": 8}}, "rev-vdW-DF2 against r²SCAN+rVV10": {"on_each_member's_sign": {"agree": 8, "disagree": 0}, "on_each_pair's_order": {"agree": 20, "disagree": 0, "too_close_to_tell": 8}, "mean_difference": 0.05, "mean_absolute_difference_as_percent_of_the_mean_size": 18.1, "mean_absolute_difference_in_changes_between_members_as_percent_of_their_mean_size": 33.3}, "optB88-vdW against r²SCAN+rVV10": {"on_each_member's_sign": {"agree": 8, "disagree": 0}, "on_each_pair's_order": {"agree": 20, "disagree": 0, "too_close_to_tell": 8}, "mean_difference": -0.168, "mean_absolute_difference_as_percent_of_the_mean_size": 27.3, "mean_absolute_difference_in_changes_between_members_as_percent_of_their_mean_size": 36.4}}}, {"quantity": "the energy of the fastest reaction's top on the layer with one molecule missing, from the reactants, in eV", "methods_and_checks": ["Plane-wave PAW DFT on slabs in the DFT code. Learned potentials proposed the structures, r²SCAN+rVV10 converged them, and any other method is a single point on those. Energies have no zero-point terms. Each member has the fastest of its searched reactions, by transition-state theory at 250 °C and 10 Pa, so the sort can change along the series. A product can fall back until its by-product leaves, or until a further step uses it up, which is assumed to take a second. An H atom that splits off an arriving molecule on a metal is assumed not to return. The layer is one packing in a small periodic cell, on an ideal slab, and a missing molecule repeats in every cell. A real layer has a range of gaps, and boundaries and dirt, and can spread aside to make room. A co-reactant can also change it, as by hydrolysing a silane's remaining ligands. So these numbers don't say whether a real film grows. No barrier in a layer has been checked against a measurement. Forty cases on layers were searched again, from another seed and with twice the effort. In r²SCAN+rVV10, 76 bound states moved by 0.06 eV on average (5% of the binding), and three were lower by 0.2 to 0.9 eV. 126 reactions' tops moved by 0.15 eV (13% of their mean distance from the gas's level): 12 were lower by 0.2 to 1.3 eV, and 14 higher by 0.2 to 1.0. So the fastest rate at 250 °C moved over a hundredfold on 17 of 75 faces. Both searches share their potentials and their rules for sites, and can miss the same path. These are calculated steps on ideal slabs, and no forecast of whether or where a film grows, even where the methods agree. A rule that we built on such steps called 22 of 50 published cases of selective deposition rightly (44%), where always saying “no selectivity” gets 25."], "members": [{"member": "CoCp(CO)₂ [dicarbonyl(cyclopentadienyl)cobalt]", "note": "CoCp(CO)₂ → Co(C₅H₅)(CO)* + CO*. Its top is a constrained structure, and no saddle. Somewhere on its path inhibitors have moved across the face, with no barrier calculated for that.", "r²SCAN+rVV10": -0.05, "rev-vdW-DF2": 0.2, "optB88-vdW": -0.06}, {"member": "CoCp₂ [bis(cyclopentadienyl)cobalt]", "note": "CoCp₂ → C₁₀H₉Co* + H*, by C–H scission. Somewhere on its path inhibitors have moved across the face, with no barrier calculated for that.", "r²SCAN+rVV10": 0.72, "rev-vdW-DF2": 0.41, "optB88-vdW": 0.4}, {"member": "Hf(NMe₂)₄ [tetrakis(dimethylamido)hafnium]", "note": "Hf(NMe₂)₄ → C₈H₂₃HfN₄* + H*, by C–H scission. Its product has a HfC₈H₂₃N₄ with no bond to the face or the layer. Whether that would stay wasn't calculated.", "r²SCAN+rVV10": 0.71, "rev-vdW-DF2": 0.86, "optB88-vdW": 0.51}, {"member": "HfCl₄ [hafnium tetrachloride]", "note": "[C₂H₃O₂]* + HfCl₄ → Cl* + [C₂H₃O₂]HfCl₃*, where the inhibitor's group is in square brackets. Its top is a constrained structure, and no saddle.", "r²SCAN+rVV10": -1.88, "rev-vdW-DF2": -1.82, "optB88-vdW": -2.07}, {"member": "MoCl₅ [molybdenum pentachloride]", "note": "MoCl₅ → MoCl₅*, between the inhibitors. Its top is a constrained structure, and no saddle. Somewhere on its path inhibitors have moved across the face, with no barrier calculated for that. Somewhere on its path other bonds changed too, or an inhibitor was pushed up.", "r²SCAN+rVV10": -1.67, "rev-vdW-DF2": -1.27, "optB88-vdW": -1.54}, {"member": "MoO₂Cl₂ [dichlorodioxomolybdenum]", "note": "MoO₂Cl₂ → MoO₂Cl* + Cl*. Somewhere on its path inhibitors have moved across the face, with no barrier calculated for that.", "r²SCAN+rVV10": -1.62, "rev-vdW-DF2": -1.07, "optB88-vdW": -1.17}, {"member": "Ru(EtCp)₂ [bis(ethylcyclopentadienyl)ruthenium]", "note": "Ru(EtCp)₂ → C₁₄H₁₇Ru* + H*, by C–H scission.", "r²SCAN+rVV10": 0.89, "rev-vdW-DF2": 0.7, "optB88-vdW": 0.46}, {"member": "Ru(tmm)(CO)₃ [tricarbonyl(trimethylenemethane)ruthenium]", "note": "Ru(tmm)(CO)₃ → C₇H₅O₃Ru* + H*, by C–H scission. Somewhere on its path inhibitors have moved across the face, with no barrier calculated for that.", "r²SCAN+rVV10": 0.86, "rev-vdW-DF2": 1.13, "optB88-vdW": 1.0}], "agreement": {"margin": 0.1, "all methods": {"on_each_member's_sign": {"agree": 7, "disagree": 0, "too_close_to_tell": 1}, "on_each_pair's_order": {"agree": 23, "disagree": 1, "too_close_to_tell": 4}}, "rev-vdW-DF2 against r²SCAN+rVV10": {"on_each_member's_sign": {"agree": 7, "disagree": 0, "too_close_to_tell": 1}, "on_each_pair's_order": {"agree": 24, "disagree": 1, "too_close_to_tell": 3}, "mean_difference": 0.147, "mean_absolute_difference_as_percent_of_the_mean_size": 26.0, "mean_absolute_difference_in_changes_between_members_as_percent_of_their_mean_size": 24.4}, "optB88-vdW against r²SCAN+rVV10": {"on_each_member's_sign": {"agree": 7, "disagree": 0, "too_close_to_tell": 1}, "on_each_pair's_order": {"agree": 23, "disagree": 0, "too_close_to_tell": 5}, "mean_difference": -0.0537, "mean_absolute_difference_as_percent_of_the_mean_size": 22.3, "mean_absolute_difference_in_changes_between_members_as_percent_of_their_mean_size": 24.2}}}]}